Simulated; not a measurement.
{"formula": "RaCO3", "space_group": "Pnma", "property": "orbital make-up of the electronic states", "method": {"name": "r²SCAN, with Löwdin's projections of the states", "program": "our DFT code", "known_error": "In our tests on 61 crystals, our DFT code and VASP agreed within 0.05 eV on a centre and 1 point on a share nine times in ten, but another choice of orbitals often changes a share by 10 to 60% of itself, and typically moves a centre by 0.1 eV, or by 0.3 for an early metal's d and 0.7 for a metal's p."}, "notes": ["Our DFT code projects the states on free atoms' orbitals, made orthogonal by Löwdin's method, and our own script averages over energy, so counts and shares are approximate.", "A shell's centre is the mean energy of the middle 80% of its filled states, over all its element's atoms, and its marks are the means around their 10% and 90% points. Its count includes its share of the bonds, so a formally empty shell has one too.", "What a shell has below the lowest energy that is counted, as in the 2s bands of N, O and F, is left out, so its count can be short.", "Energies are from the valence-band top, and states are counted down to −12 eV. A shell may have gaps between its marks, so its centre is a mean and needn't be a level. Weight in a distant band can pull a mark far out, and the centre too.", "The shares of the highest filled and the lowest empty state are means over any states that are degenerate with them. Those within 0.3 eV can differ, since a flatter band nearby can outweigh that state.", "The rest of the states lies in shells that aren't named, such as most elements' outer s, or in no orbital, as between the atoms. Most metals' empty p shells aren't projected on, so their neighbours' counts and shares take in part of that weight.", "The empty d shell of Ra is projected on for the shares, and not for the counts.", "The d shell of Ra is wide enough to take in part of the neighbours' states, so its weight in the filled states can be too high.", "The values leave out spin–orbit coupling.", "The remaining notes are on the crystal's structure and ground state.", "Nearly all the compounds of Ra from which the hull is built are copies of like elements' compounds, so a missing competing phase is likelier than usual.", "The gap in r²SCAN is typically 20 to 30% too narrow, by our tests."], "values": {"filled_shells": {"C 2p": {"electrons_per_atom": 1.4, "centre_eV": -5.57, "lower_mark_eV": -6.6, "upper_mark_eV": -5.1}, "O 2p": {"electrons_per_atom": 4.9, "centre_eV": -2.82, "lower_mark_eV": -6.9, "upper_mark_eV": -0.5}}, "shares_within_0.3_eV_of_the_valence_band_top_percent": {"O 2p": 96, "Ra 6d": 3, "the rest": 2}, "shares_within_0.3_eV_of_the_conduction_band_bottom_percent": {"Ra 6d": 42, "C 2p": 26, "O 2p": 7, "the rest": 24}, "shares_of_the_highest_filled_state_percent": {"O 2p": 98, "Ra 6d": 1, "the rest": 1}, "shares_of_the_lowest_empty_state_percent": {"Ra 6d": 55, "C 2p": 33, "O 2p": 7, "the rest": 6}}, "structure": {"cell": {"a": 6.639, "b": 5.442, "c": 9.173}, "sites": [["Ra", "4c", 0.2462, 0.25, 0.0837], ["C", "4c", 0.0782, 0.25, 0.7446], ["O", "4c", 0.0842, 0.25, 0.604], ["O", "8d", 0.0783, 0.0446, 0.815]], "relaxed_in": "r²SCAN", "starting_structure": "a guess, made by putting other elements into another crystal's structure, with its cell estimated from like compounds, by learned potentials and a fit to DFT's volumes"}, "ground_state": {"method": "r²SCAN", "program": "our DFT code", "energy_above_hull_meV_per_atom": 0, "magnetic_order": "none"}, "run_times": {"this_property": ["Our DFT code, r²SCAN single point with density of states, 2 runs (20 atoms, 60 k-points, 540-point k-mesh for the density of states): 54 to 56 s each on 16 vCPUs (Intel Xeon).", "Of these, the runs added for the analysis of the shells (methods run: r²SCAN) used 14 vCPU-minutes.", "Of these, the runs added for the analysis of the band edges (methods run: r²SCAN) used 15 vCPU-minutes.", "A calculation may also rest on runs that weren't added for it."]}}